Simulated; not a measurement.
{"reaction": "SiH2I2 + CH3 → SiH2I + CH3I", "what": "Abstraction in the gas: CH3 takes I from Si.", "about": "One reaction of two uncharged molecules in the gas. The first is a precursor for atomic layer or chemical vapour deposition, a fragment of one or the product of its earlier exchanges, and the other a co-reactant, etchant, by-product or radical that it may meet. Such reactions run where doses overlap, and are only analogues of those on a surface. The reaction was listed by rule, so the same pair may react faster in another way, and its molecules may never have been made. Each is taken as a monomer, though some, such as BH3 and many of Al's, dimerise. Formulas show which atoms are joined, and no multiple bonds.", "method": {"program": "PySCF 2.15.1, in Gaussian basis sets with density fitting. Elements beyond Kr have scalar-relativistic core potentials, and lighter ones no relativity.", "search": "The learned potential OrbMol-v2 searched each molecule's shapes, conformers and spins. It sought the path from random guesses with the bonds half made, and by drawing the free molecules together, and followed each saddle down on both sides. Isomers of one complex are taken to interconvert freely.", "structures": "The lowest few forms of each molecule and the lowest path's saddles were relaxed in ωB97X-D3(BJ), in def2-TZVP with def2-SVP on C and H. So were that path's intermediates, and the reactants' complex and the deepest one where the potential binds them by over 34 kJ/mol, in one whole spin. That functional also gave the harmonic vibrations (by finite differences), the dipoles, the Mayer bond orders and the Hirshfeld charges, whose free atoms are spherical, spin-restricted Hartree–Fock ones.", "energies": "Single points on those structures in def2-TZVPD, with no counterpoise correction. ωB97M-V is the main method, and each molecule has the spin that is lowest in it. Open shells are unrestricted, and so is a singlet saddle, pair's complex or molecule with a partly filled d shell, where ωB97X-D3(BJ) finds that lower. Those states were tested for stability only in that functional, from which the others start. The d⁰ molecules of Cr, Ru and Os were tested too, unless a doubt says otherwise, but are taken as open shells only where all four functionals prefer that by 8 kJ/mol or more, since exact exchange favours it. Other singlet molecules are restricted and untested. r²SCAN has no exact exchange, and usually puts barriers too low. Spin–orbit coupling is left out, but for the levels of free O, OH and halogen atoms, which are from separate first-order PBE0 runs in our DFT code.", "CCSD(T)": "On restricted Hartree–Fock orbitals with a frozen core, in def2-TZVPP, plus MP2's change on going to def2-QZVPP. It isn't extrapolated to a complete basis. Transition metals' outer s and p shells, and the d shells of Ga to Br and In to I, are correlated in these valence bases with no counterpoise correction, which overbinds their saddles and complexes (by up to 26 kJ/mol, or 39%, in a few tests in MP2).", "thermal_terms": "Ideal gases at 1 bar, of rigid rotors with unscaled harmonic vibrations, each in one conformer. The entropy of modes under about 100 cm⁻¹ is damped by Grimme's formula. All the methods share these terms.", "rates": "Transition-state theory from the free reactants over each saddle, with Eckart's tunnelling. That is in series with their meeting, as hard spheres 5 Å across, and with the products' parting, by detailed balance with such a meeting (or for a single product, with its falling apart at kT/h). They're forward rates, in the limit of high pressure, with any complex in a steady state. An error of 10 kJ/mol changes one eightfold at 300 °C. The shared entropies' error can be tenfold too, and isn't in the spread."}, "known_errors": ["Against measurements on small molecules, ωB97M-V missed three of our five marks. Its reaction enthalpies are off by 7 kJ/mol on average (8%) in 27 cases with no transition metal, which passed, and by 20 (24%) in 14 with one, which missed. Its 16 rates of abstraction are off threefold on average, which passed. Its 12 other rates are off twentyfold, and their changes between like cases by 106%, which missed. The worst are its only two of transition metals: Ti(NMe2)4 with NH3 is ten million times too slow, for no known reason, and Fe(CO)4 with H2, which changes spin, 20,000 times too fast. Its 20 activation energies are off by 7 kJ/mol (42%), which missed. In that order CCSD(T), which lacks that Ti case, is off by 6%, 16%, elevenfold, eightfold and 21%. Four more cases have no calculated rate. Nearly all the rates are of silanes and germanes, and none is of Mo, W, Ru, Rh or Ir, nor of an exchange between centres, a silylation, an addition to an oxo or a transfer of O.", "In 47 random cases with a rate, most of them small, a separate search from other random starts gave one over ten times higher in 1 (2%), by 300,000 times, and over ten times lower in 2.", "DFT refines only the potential's lowest saddle for a stage, unless that fails. "], "molecules": {"SiH2I2": {"spin": "singlet", "reacting_bonds": ["Si–I 2.41 Å, order 1.18"], "charges_e": ["Si +0.24"], "dipole_D": 0.84, "symmetry_number": 2}, "CH3": {"spin": "doublet", "dipole_D": 0.0, "symmetry_number": 6}, "SiH2I": {"spin": "doublet", "dipole_D": 0.9, "symmetry_number": 1}, "CH3I": {"spin": "singlet", "reacting_bonds": ["C–I 2.12 Å, order 1.05"], "charges_e": ["C -0.12"], "dipole_D": 1.64, "symmetry_number": 3}}, "reaction_enthalpy_at_298_K_kJ_mol": {"ωB97M-V": 67.7, "PW6B95-D3(BJ)": 61.7, "PBE0-D3(BJ)": 62.8, "r²SCAN-D4": 70.4, "CCSD(T)": 66.7, "range": "8.7 kJ/mol, 13% of their mean size", "signs": "agree"}, "of_which_zero_point_kJ_mol": 10.9, "reaction_entropy_at_298_K_J_mol_K": 15.0, "ωB97M-V_reaction_free_energy_at_1_bar_kJ_mol": {"100 °C": 62.0, "200 °C": 60.6, "300 °C": 59.3, "400 °C": 58.2}, "paths": [{"whole_spin": "doublet", "tries": 200, "path": "The lowest that one search found. A lower one may exist.", "another_search": "Those tries were in two searches, of which the other gave a fall through the same pass as a saddle here, and so only a ceiling on this rate.", "stages": [{"saddle_between": "the reactants' complex and the products' complex, by descents in DFT", "imaginary_mode_cm-1": "82i", "enthalpy_over_the_free_reactants_at_298_K_kJ_mol": {"ωB97M-V": 63.7, "PW6B95-D3(BJ)": 48.4, "PBE0-D3(BJ)": 46.5, "r²SCAN-D4": 52.6, "CCSD(T)": 60.7, "range": "17.2 kJ/mol, 32% of their mean size", "signs": "agree"}, "of_which_zero_point_kJ_mol": 11.5, "entropy_at_298_K_J_mol_K": -113.5, "parting": ["Si–I 2.97 Å, order 0.38"], "forming": ["C–I 2.17 Å, order 0.92"], "charge_on_the_first_reactants_atoms_e": -0.04, "spin_on_them": 0.82, "structure_Å": "I 0.00 0.00 0.00; Si 0.02 0.63 -2.34; H -1.33 0.39 -2.91; H 1.04 -0.18 -3.05; I 0.67 3.46 -2.94; C 1.05 5.33 -3.96; H 0.18 5.98 -3.79; H 1.17 5.11 -5.03; H 1.96 5.76 -3.54"}]}], "rates": {"°C": [100, 200, 300, 400], "log10_rate_constant_cm3_per_molecule_and_s": {"ωB97M-V": [-21.4, -19.5, -18.2, -17.3], "PW6B95-D3(BJ)": [-19.3, -17.8, -16.8, -16.2], "PBE0-D3(BJ)": [-19.0, -17.6, -16.7, -16.0], "r²SCAN-D4": [-19.9, -18.3, -17.2, -16.5], "CCSD(T)": [-21.0, -19.2, -18.0, -17.1], "range": [2.4, 1.9, 1.5, 1.3]}, "ωB97M-V_log10_chance_per_collision": [-12.2, -10.3, -9.1, -8.2], "ωB97M-V_limited_at_300_°C_by": "a saddle", "ωB97M-V_tunnelling_factor_at_the_highest_saddle": [1.0, 1.0, 1.0, 1.0]}, "run_times": ["search over shapes, conformers and spins, with the learned potential OrbMol-v2, 4 runs (4 to 5 atoms): 11 to 13 s each on 4 vCPUs (AMD EPYC).", "ωB97X-D3(BJ) relaxations and vibrations, and single points in four functionals, in PySCF, 4 runs (4 to 5 atoms): 17 to 118 s each on 4 vCPUs (AMD EPYC, Intel Xeon).", "search for a reaction's path, with the learned potential OrbMol-v2, 2 runs (9 atoms): 106 to 156 s each on 16 vCPUs (Intel Xeon).", "ωB97X-D3(BJ) saddle search and vibrations, and single points in four functionals, in PySCF (9 atoms): 747 s on 8 vCPUs (AMD EPYC).", "CCSD(T) in a triple-zeta basis, and MP2 in that and a quadruple-zeta one, in PySCF (9 atoms): 1,715 s on 16 vCPUs (AMD EPYC).", "ωB97X-D3(BJ) single points along a path, in PySCF (9 atoms): 184 s on 8 vCPUs (AMD EPYC).", "CCSD(T) in a triple-zeta basis, and MP2 in that and a quadruple-zeta one, in PySCF (5 atoms): 122 s on 8 vCPUs (AMD EPYC).", "CCSD(T) in a triple-zeta basis, and MP2 in that and a quadruple-zeta one, in PySCF, 3 runs (4 to 5 atoms): 11 to 97 s each on 4 vCPUs (AMD EPYC, Intel Xeon)."]}